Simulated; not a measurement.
{"material": "Fm-3m MgO(100) on Pnma Ca₂Ge(100)", "family": "junctions of semiconductors and insulators", "design": {"substrate": "Ca2Ge", "film": "MgO", "fit": 1}, "method": "One abrupt interface between two stoichiometric slabs in vacuum, at 0 K, with the film strained to the substrate. Indices are on the axes of each space group's standard setting. Each crystal was relaxed beforehand in r²SCAN+rVV10 in VASP. The learned potential PET-MAD ranked its faces and endings, and with D3 chose the arrangement, and but for magnetic metals and some other magnets set the film's thinning and inner displacements and each slab's far face, which DFT holds as they are. r²SCAN+rVV10 in our DFT code (PAW, 480 eV, dipole correction) relaxed up to 6 Å on each side of the interface, and the same atoms of each slab alone, for up to three pairs of endings. The values are those of the pair with the highest work of separation less the cost of its two cuts, which is the potential's less what the bare slabs gain in DFT. Band edges are those of the unstrained bulk crystals in HSE06, plus any spin–orbit shift from r²SCAN in VASP, lined up by the atoms' potentials in each slab's middle, and followed to the interface along any field there.", "check_against_measurements": {"summary": "The valence offsets were compared with published measurements on 103 pairs, whatever face was measured, and the conduction offsets on 40, many of them derived from measured gaps. They were 0.91 and 0.93 eV off (root mean square). Half of the valence offsets were within 0.38 eV, but 19 missed by over 1 eV, and the worst by 3.9 eV. Sorted afterwards, those with a face that is said to be made neutral by a partly filled plane, or with a warning of a field, did no better than predicting no change, and those with a gap of over 6 eV were about 1.2 eV off. The work and the dipole are unchecked. About a fifth of the library was added after this comparison: most of its magnets, ordered alloys and semimetals, every crystal of over 24 atoms, and those with Pr, Nd or a noble gas.", "properties": {"valence offset": {"bar": "missed, with a mean error in a change of 0.92 eV, against a bar of 0.35 and 1.76 for predicting no change", "least_change_taken_as_resolved": "0.95 eV"}, "conduction offset": {"bar": "missed, with a mean error in a change of 0.70 eV, against a bar of 0.35 and 1.42 for predicting no change", "least_change_taken_as_resolved": "0.95 eV"}}}, "known_limit": "Our DFT code often warns that a k-mesh, which is shifted off Γ, lacks the crystal's symmetry. For 107 bulk crystals with that warning, the HSE06 gaps were within 0.1 eV of VASP's. Its effect on the slabs is untested.", "warnings": ["Nothing tests how far the two crystals would react in time, or whether this interface could be grown. Other faces, endings or oxygen contents can give very different values."], "caution": "Some of these results are doubtful; see the notes after them.", "substrate": {"formula": "Ca2Ge", "space_group": "Pnma", "lattice_lengths_A": [7.615, 4.823, 8.999], "face": "(100)", "cells_in_the_ending": 1, "outer_planes_before_relaxing": "Ca, Ca at 1.0 Å, Ge₂ at 1.8 Å, Ca at 2.5 Å (the cut goes through a plane of Ca₂, and leaves it partly filled, with Ca)", "on_the_relaxed_bare_face": "each element's outermost atom lies at a depth of 0.0 Å for Ca and 1.1 Å for Ge", "hse06_gap_eV": 0.69, "r2scan_rvv10_gap_without_spin_orbit_coupling_eV": 0.56, "spin_orbit_coupling_included": true, "bare_ionisation_energy_eV": 2.42, "bare_electron_affinity_eV": 1.72}, "film": {"formula": "MgO", "space_group": "Fm-3m", "lattice_lengths_A": [4.185, 4.185, 4.185], "face": "(100)", "cells_in_the_ending": 1, "outer_planes_before_relaxing": "MgO, MgO at 2.1 Å", "on_the_relaxed_bare_face": "each element's outermost atom lies at a depth of 0.0 Å for O and 0.0 Å for Mg", "note": "The lattice lengths are the unstrained crystal's, and the bare levels the strained film's.", "hse06_gap_eV": 6.69, "r2scan_rvv10_gap_without_spin_orbit_coupling_eV": 5.78, "spin_orbit_coupling_included": false, "bare_ionisation_energy_eV": 6.28, "bare_electron_affinity_eV": -0.41}, "fit": "10 cells of MgO(100) on 2 of Ca₂Ge(100), with [021] along [001], in 86.8 Å² and 252 atoms; the film is strained by +3.1% and −3.8% in the plane and +0.4% along its normal", "values": {"valence_offset_eV": -4.41, "conduction_offset_eV": 1.59, "work_of_separation_J_per_m2": 0.51, "shortest_distance_across_A": 2.37, "interface_dipole_eV": -0.55, "alignment": "straddling (type I), with the lower conduction edge in Ca₂Ge and the higher valence edge in Ca₂Ge"}, "standard_errors": {}, "definitions": {"valence_offset_eV": "The film's valence edge less the substrate's.", "conduction_offset_eV": "The film's conduction edge less the substrate's.", "work_of_separation_J_per_m2": "The energy to part the interface into two relaxed slabs, with the film still strained.", "shortest_distance_across_A": "The shortest distance between an atom of the substrate and one of the film.", "interface_dipole_eV": "How far joining raises the film's levels against the substrate's, from where a common vacuum level puts them."}, "search": ["the learned potential PET-MAD, with D3's dispersion, relaxed 32 placings, and has a work of separation of 0.52 J/m² for this one", "Ca₂Ge ends, before relaxing and in one cell of its face, in Ca, Ca at 1.0 Å, Ge₂ at 1.8 Å, Ca at 2.5 Å (the cut goes through a plane of Ca₂, and leaves it partly filled, with Ca)", "MgO ends, before relaxing and in one cell of its face, in MgO, MgO at 2.1 Å"], "other_endings": [], "bonding": "shortest distance across 2.37 Å (O–Ca, the film's atom first); contacts within 1.17 times their covalent radii and 0.7 Å of both atoms' shortest: O–Ca 5.8 per nm² at 2.37–2.64 Å, Mg–Ca 6.9 per nm² at 2.83–3.24 Å", "structure": {"cell_A": [[0.0, 8.999, 0.0], [-9.646, 0.0, 0.0], [0.0, 0.0, 56.0]], "symbols": "Ca Ca Ge Ge Ca Ca Ca Ca Ge Ge Ca Ca Ca Ca Ge Ge Ca Ca Ca Ca Ge Ge Ca Ca Ca Ca Ge Ge Ca Ca Ca Ca Ge Ge Ca Ca Ca Ca Ge Ge Ca Ca Ca Ca Ge Ge Ca Ca Ca Ca Ge Ge Ca Ca Ca Ca Ge Ge Ca Ca Ca Ca Ge Ge Ca Ca Ca Ca Ge Ge Ca Ca Mg O Mg O Mg O Mg O Mg O Mg O Mg O Mg O Mg O Mg O Mg O Mg O Mg O Mg O Mg O Mg O Mg O Mg O Mg O Mg O Mg O Mg O Mg O Mg O Mg O Mg O Mg O Mg O Mg O Mg O Mg O Mg O Mg O Mg O Mg O Mg O Mg O Mg O Mg O Mg O Mg O Mg O Mg O Mg O Mg O Mg O Mg O Mg O Mg O Mg O Mg O Mg O Mg O Mg O Mg O Mg O Mg O Mg O Mg O Mg O Mg O Mg O Mg O Mg O Mg O Mg O Mg O Mg O Mg O Mg O Mg O Mg O Mg O Mg O Mg O Mg O Mg O Mg O Mg O Mg O Mg O Mg O Mg O Mg O Mg O Mg O Mg O Mg O Mg O Mg O", "substrate_atoms": 72, "positions_from_the_learned_potential_A": [[-3.62, 7.31, 7.57], [-3.62, 3.65, 8.05], [-1.21, 5.56, 8.67], [-3.62, 0.96, 9.14], [-1.2, 8.48, 9.77], [-1.2, 2.9, 10.65], [-3.62, 6.12, 11.02], [-3.62, 0.69, 12.11], [-1.21, 8.07, 12.76], [-3.62, 3.57, 12.81], [-1.21, 5.19, 13.52], [-1.21, 1.6, 14.55], [-3.62, 7.39, 14.83], [-3.62, 3.81, 15.87], [-1.21, 5.43, 16.57], [-3.62, 0.93, 16.62], [-1.21, 8.31, 17.32], [-1.21, 2.89, 18.36], [-3.62, 6.1, 18.64], [-3.62, 0.69, 19.67], [-1.21, 8.07, 20.38], [-3.62, 3.57, 20.43], [-1.21, 5.19, 21.13], [-1.21, 1.6, 22.17], [-3.62, 7.39, 22.45], [-3.62, 3.81, 23.48], [-1.21, 5.43, 24.18], [-3.61, 0.94, 24.26], [-1.2, 8.29, 24.96], [-1.25, 2.91, 25.92], [-3.67, 6.11, 26.17], [-3.62, 0.52, 27.34], [-1.13, 8.17, 28.0], [-3.57, 3.49, 28.18], [-1.45, 5.48, 28.79], [-0.98, 1.95, 29.28], [-8.44, 7.31, 7.57], [-8.44, 3.65, 8.05], [-6.03, 5.56, 8.67], [-8.44, 0.96, 9.14], [-6.03, 8.48, 9.77], [-6.03, 2.9, 10.65], [-8.44, 6.12, 11.02], [-8.44, 0.69, 12.11], [-6.03, 8.07, 12.76], [-8.44, 3.57, 12.81], [-6.03, 5.19, 13.52], [-6.03, 1.6, 14.55], [-8.44, 7.39, 14.83], [-8.44, 3.81, 15.87], [-6.03, 5.43, 16.57], [-8.44, 0.93, 16.62], [-6.03, 8.31, 17.32], [-6.03, 2.89, 18.36], [-8.44, 6.1, 18.64], [-8.44, 0.69, 19.67], [-6.03, 8.07, 20.38], [-8.44, 3.57, 20.43], [-6.03, 5.19, 21.13], [-6.03, 1.6, 22.17], [-8.44, 7.39, 22.45], [-8.44, 3.81, 23.48], [-6.03, 5.43, 24.18], [-8.45, 0.93, 24.13], [-6.04, 8.33, 24.91], [-5.96, 2.92, 25.94], [-8.37, 6.08, 26.44], [-8.43, 0.59, 27.07], [-6.09, 8.07, 27.95], [-8.42, 3.55, 28.19], [-5.73, 5.33, 28.92], [-6.28, 1.77, 29.2], [-4.02, 6.94, 48.41], [-2.09, 6.04, 48.43], [-2.09, 6.04, 46.32], [-4.02, 6.94, 46.3], [-0.16, 5.14, 44.22], [-2.09, 6.04, 44.21], [-2.09, 6.04, 42.12], [-1.12, 7.84, 42.12], [-4.02, 6.94, 40.02], [-2.09, 6.04, 40.02], [-2.09, 6.04, 37.92], [-3.05, 4.24, 37.92], [-4.01, 6.94, 35.83], [-2.09, 6.04, 35.82], [-2.08, 6.04, 33.65], [-4.0, 6.92, 33.69], [-4.03, 6.96, 31.55], [-2.06, 5.99, 31.31], [-1.13, 7.84, 48.41], [-8.84, 6.94, 48.43], [-8.84, 6.94, 46.32], [-1.13, 7.84, 46.3], [-6.91, 6.04, 44.22], [-8.84, 6.94, 44.21], [-8.84, 6.94, 42.12], [-7.88, 8.74, 42.12], [-1.12, 7.84, 40.02], [-8.84, 6.94, 40.02], [-8.84, 6.94, 37.92], [-0.16, 5.14, 37.92], [-1.12, 7.84, 35.82], [-8.84, 6.94, 35.82], [-8.9, 6.97, 33.7], [-1.13, 7.84, 33.73], [-1.12, 7.88, 31.16], [-8.84, 6.94, 31.6], [-7.88, 8.74, 48.41], [-5.95, 7.84, 48.43], [-5.95, 7.84, 46.32], [-7.88, 8.74, 46.3], [-4.02, 6.94, 44.22], [-5.95, 7.84, 44.21], [-5.95, 7.84, 42.12], [-4.98, 0.64, 42.12], [-7.88, 8.74, 40.02], [-5.95, 7.84, 40.02], [-5.95, 7.84, 37.92], [-6.91, 6.04, 37.92], [-7.89, 8.74, 35.82], [-5.95, 7.84, 35.83], [-5.96, 7.84, 33.75], [-7.89, 8.76, 33.7], [-7.87, 8.71, 31.49], [-5.95, 7.84, 31.71], [-3.06, 4.24, 48.41], [-1.13, 3.34, 48.43], [-1.13, 3.34, 46.32], [-3.06, 4.24, 46.3], [-8.84, 2.44, 44.22], [-1.13, 3.34, 44.21], [-1.12, 3.34, 42.12], [-0.16, 5.14, 42.12], [-3.05, 4.24, 40.02], [-1.12, 3.34, 40.02], [-1.12, 3.34, 37.92], [-2.09, 1.54, 37.92], [-3.04, 4.25, 35.82], [-1.12, 3.34, 35.82], [-1.15, 3.35, 33.7], [-3.06, 4.25, 33.7], [-3.12, 4.17, 31.26], [-1.14, 3.28, 31.49], [-0.16, 5.14, 48.41], [-7.88, 4.24, 48.43], [-7.88, 4.24, 46.32], [-0.16, 5.14, 46.3], [-5.95, 3.34, 44.22], [-7.88, 4.24, 44.21], [-7.88, 4.24, 42.12], [-6.91, 6.04, 42.12], [-0.16, 5.14, 40.02], [-7.88, 4.24, 40.02], [-7.88, 4.24, 37.92], [-8.84, 2.44, 37.92], [-0.18, 5.15, 35.82], [-7.89, 4.24, 35.83], [-7.89, 4.25, 33.77], [-0.19, 5.14, 33.7], [-0.1, 5.12, 31.63], [-7.83, 4.27, 31.75], [-6.91, 6.04, 48.41], [-4.98, 5.14, 48.43], [-4.98, 5.14, 46.32], [-6.91, 6.04, 46.3], [-3.06, 4.24, 44.22], [-4.98, 5.14, 44.21], [-4.98, 5.14, 42.12], [-4.02, 6.94, 42.12], [-6.91, 6.04, 40.02], [-4.98, 5.14, 40.02], [-4.98, 5.14, 37.92], [-5.95, 3.34, 37.92], [-6.92, 6.05, 35.83], [-4.98, 5.14, 35.83], [-4.95, 5.15, 33.75], [-6.9, 6.04, 33.77], [-6.97, 6.09, 31.73], [-5.07, 5.18, 31.4], [-2.09, 1.54, 48.41], [-0.16, 0.64, 48.43], [-0.16, 0.64, 46.32], [-2.09, 1.54, 46.3], [-7.88, 8.74, 44.22], [-0.16, 0.64, 44.21], [-0.16, 0.64, 42.12], [-8.84, 2.44, 42.12], [-2.09, 1.54, 40.02], [-0.16, 0.64, 40.02], [-0.16, 0.64, 37.92], [-1.12, 7.84, 37.92], [-2.08, 1.54, 35.83], [-0.16, 0.64, 35.82], [-0.16, 0.62, 33.67], [-2.08, 1.54, 33.77], [-2.19, 1.52, 31.8], [-0.18, 0.72, 31.49], [-8.84, 2.44, 48.41], [-6.91, 1.54, 48.43], [-6.91, 1.54, 46.32], [-8.84, 2.44, 46.3], [-4.99, 0.64, 44.22], [-6.91, 1.54, 44.21], [-6.91, 1.54, 42.12], [-5.95, 3.34, 42.12], [-8.84, 2.44, 40.02], [-6.91, 1.54, 40.02], [-6.91, 1.54, 37.92], [-7.88, 8.74, 37.92], [-8.85, 2.44, 35.82], [-6.92, 1.54, 35.83], [-6.92, 1.53, 33.75], [-8.84, 2.44, 33.7], [-8.77, 2.49, 31.59], [-6.84, 1.56, 31.49], [-5.95, 3.34, 48.41], [-4.02, 2.44, 48.43], [-4.02, 2.44, 46.32], [-5.95, 3.34, 46.3], [-2.09, 1.54, 44.22], [-4.02, 2.44, 44.21], [-4.02, 2.44, 42.12], [-3.05, 4.24, 42.12], [-5.95, 3.34, 40.02], [-4.02, 2.44, 40.02], [-4.02, 2.44, 37.92], [-4.98, 0.64, 37.92], [-5.95, 3.34, 35.84], [-4.01, 2.45, 35.84], [-4.02, 2.46, 33.77], [-5.94, 3.35, 33.76], [-5.94, 3.39, 31.76], [-4.07, 2.41, 31.7], [-4.99, 0.64, 48.41], [-3.06, 8.74, 48.43], [-3.06, 8.74, 46.32], [-4.98, 0.64, 46.3], [-1.13, 7.84, 44.22], [-3.05, 8.74, 44.21], [-3.05, 8.74, 42.12], [-2.09, 1.54, 42.12], [-4.98, 0.64, 40.02], [-3.05, 8.74, 40.02], [-3.05, 8.74, 37.92], [-4.02, 6.94, 37.92], [-4.98, 0.64, 35.83], [-3.05, 8.74, 35.83], [-3.02, 8.7, 33.74], [-4.99, 0.64, 33.77], [-4.94, 0.58, 31.72], [-3.06, 8.74, 31.65]], "relaxed_positions_A": [[-3.62, 7.31, 7.57], [-3.62, 3.65, 8.05], [-1.21, 5.56, 8.67], [-3.62, 0.96, 9.14], [-1.2, 8.48, 9.77], [-1.2, 2.9, 10.65], [-3.62, 6.12, 11.02], [-3.62, 0.69, 12.11], [-1.21, 8.07, 12.76], [-3.62, 3.57, 12.81], [-1.21, 5.19, 13.52], [-1.21, 1.6, 14.55], [-3.62, 7.39, 14.83], [-3.62, 3.81, 15.87], [-1.21, 5.43, 16.57], [-3.62, 0.93, 16.62], [-1.21, 8.31, 17.32], [-1.21, 2.89, 18.36], [-3.62, 6.1, 18.64], [-3.62, 0.69, 19.67], [-1.21, 8.07, 20.38], [-3.62, 3.57, 20.43], [-1.21, 5.19, 21.13], [-1.21, 1.6, 22.17], [-3.62, 7.39, 22.45], [-3.62, 3.81, 23.48], [-1.21, 5.43, 24.18], [-3.61, 0.94, 24.26], [-1.19, 8.29, 24.96], [-1.24, 2.91, 25.93], [-3.65, 6.09, 26.22], [-3.6, 0.53, 27.35], [-1.14, 8.15, 27.96], [-3.56, 3.48, 28.18], [-1.47, 5.48, 28.89], [-0.96, 1.94, 29.3], [-8.44, 7.31, 7.57], [-8.44, 3.65, 8.05], [-6.03, 5.56, 8.67], [-8.44, 0.96, 9.14], [-6.03, 8.48, 9.77], [-6.03, 2.9, 10.65], [-8.44, 6.12, 11.02], [-8.44, 0.69, 12.11], [-6.03, 8.07, 12.76], [-8.44, 3.57, 12.81], [-6.03, 5.19, 13.52], [-6.03, 1.6, 14.55], [-8.44, 7.39, 14.83], [-8.44, 3.81, 15.87], [-6.03, 5.43, 16.57], [-8.44, 0.93, 16.62], [-6.03, 8.31, 17.32], [-6.03, 2.89, 18.36], [-8.44, 6.1, 18.64], [-8.44, 0.69, 19.67], [-6.03, 8.07, 20.38], [-8.44, 3.57, 20.43], [-6.03, 5.19, 21.13], [-6.03, 1.6, 22.17], [-8.44, 7.39, 22.45], [-8.44, 3.81, 23.48], [-6.03, 5.43, 24.18], [-8.44, 0.94, 24.15], [-6.03, 8.32, 24.9], [-5.97, 2.92, 25.92], [-8.39, 6.07, 26.47], [-8.43, 0.58, 27.11], [-6.06, 8.06, 27.92], [-8.41, 3.53, 28.19], [-5.74, 5.32, 28.97], [-6.23, 1.77, 29.23], [-4.03, 6.94, 48.45], [-2.1, 6.04, 48.47], [-2.1, 6.04, 46.36], [-4.03, 6.94, 46.34], [-0.17, 5.14, 44.26], [-2.1, 6.04, 44.25], [-2.1, 6.04, 42.16], [-1.13, 7.84, 42.16], [-4.03, 6.94, 40.06], [-2.1, 6.04, 40.06], [-2.1, 6.04, 37.96], [-3.06, 4.24, 37.96], [-4.02, 6.93, 35.85], [-2.1, 6.04, 35.85], [-2.09, 6.04, 33.66], [-4.01, 6.91, 33.71], [-4.04, 6.97, 31.56], [-2.05, 5.98, 31.35], [-1.14, 7.84, 48.45], [-8.85, 6.94, 48.47], [-8.85, 6.94, 46.36], [-1.14, 7.84, 46.34], [-6.93, 6.04, 44.26], [-8.85, 6.94, 44.25], [-8.85, 6.94, 42.16], [-7.89, 8.74, 42.16], [-1.13, 7.84, 40.06], [-8.85, 6.94, 40.06], [-8.85, 6.94, 37.96], [-0.17, 5.14, 37.96], [-1.13, 7.84, 35.84], [-8.85, 6.94, 35.85], [-8.9, 6.97, 33.72], [-1.14, 7.83, 33.74], [-1.12, 7.88, 31.24], [-8.86, 6.94, 31.64], [-7.89, 8.74, 48.45], [-5.96, 7.84, 48.47], [-5.96, 7.84, 46.36], [-7.89, 8.74, 46.34], [-4.03, 6.94, 44.26], [-5.96, 7.84, 44.25], [-5.96, 7.84, 42.16], [-4.99, 0.64, 42.16], [-7.89, 8.74, 40.06], [-5.96, 7.84, 40.06], [-5.96, 7.84, 37.96], [-6.92, 6.04, 37.96], [-7.9, 8.74, 35.85], [-5.96, 7.84, 35.86], [-5.96, 7.84, 33.77], [-7.9, 8.76, 33.72], [-7.87, 8.71, 31.53], [-5.96, 7.84, 31.73], [-3.07, 4.24, 48.45], [-1.14, 3.34, 48.47], [-1.14, 3.34, 46.36], [-3.07, 4.24, 46.34], [-8.85, 2.44, 44.26], [-1.14, 3.34, 44.25], [-1.13, 3.34, 42.16], [-0.17, 5.14, 42.16], [-3.06, 4.24, 40.06], [-1.13, 3.34, 40.06], [-1.13, 3.34, 37.96], [-2.1, 1.54, 37.96], [-3.05, 4.25, 35.85], [-1.13, 3.34, 35.85], [-1.15, 3.35, 33.72], [-3.07, 4.25, 33.7], [-3.13, 4.17, 31.35], [-1.14, 3.28, 31.51], [-0.17, 5.14, 48.45], [-7.89, 4.24, 48.47], [-7.89, 4.24, 46.36], [-0.17, 5.14, 46.34], [-5.96, 3.34, 44.26], [-7.89, 4.24, 44.25], [-7.89, 4.24, 42.16], [-6.92, 6.04, 42.16], [-0.17, 5.14, 40.06], [-7.89, 4.24, 40.06], [-7.89, 4.24, 37.96], [-8.85, 2.44, 37.96], [-0.18, 5.15, 35.85], [-7.9, 4.24, 35.86], [-7.89, 4.25, 33.8], [-0.2, 5.13, 33.73], [-0.09, 5.12, 31.67], [-7.84, 4.26, 31.77], [-6.93, 6.04, 48.45], [-5.0, 5.14, 48.47], [-5.0, 5.14, 46.36], [-6.93, 6.04, 46.34], [-3.07, 4.24, 44.26], [-4.99, 5.14, 44.25], [-4.99, 5.14, 42.16], [-4.03, 6.94, 42.16], [-6.92, 6.04, 40.06], [-4.99, 5.14, 40.06], [-4.99, 5.14, 37.96], [-5.96, 3.34, 37.96], [-6.93, 6.04, 35.86], [-4.98, 5.14, 35.86], [-4.97, 5.15, 33.76], [-6.91, 6.04, 33.79], [-6.98, 6.09, 31.75], [-5.07, 5.17, 31.43], [-2.1, 1.54, 48.45], [-0.17, 0.64, 48.47], [-0.17, 0.64, 46.36], [-2.1, 1.54, 46.34], [-7.89, 8.74, 44.26], [-0.17, 0.64, 44.25], [-0.17, 0.64, 42.16], [-8.85, 2.44, 42.16], [-2.1, 1.54, 40.06], [-0.17, 0.64, 40.06], [-0.17, 0.64, 37.96], [-1.13, 7.84, 37.96], [-2.09, 1.53, 35.86], [-0.17, 0.64, 35.85], [-0.17, 0.62, 33.69], [-2.09, 1.54, 33.78], [-2.2, 1.52, 31.81], [-0.19, 0.72, 31.51], [-8.85, 2.44, 48.45], [-6.92, 1.54, 48.47], [-6.92, 1.54, 46.36], [-8.85, 2.44, 46.34], [-5.0, 0.64, 44.26], [-6.92, 1.54, 44.25], [-6.92, 1.54, 42.16], [-5.96, 3.34, 42.16], [-8.85, 2.44, 40.06], [-6.92, 1.54, 40.06], [-6.92, 1.54, 37.96], [-7.89, 8.74, 37.96], [-8.86, 2.43, 35.85], [-6.93, 1.54, 35.86], [-6.93, 1.53, 33.77], [-8.85, 2.43, 33.73], [-8.77, 2.49, 31.61], [-6.85, 1.55, 31.5], [-5.96, 3.34, 48.45], [-4.03, 2.44, 48.47], [-4.03, 2.44, 46.36], [-5.96, 3.34, 46.34], [-2.1, 1.54, 44.26], [-4.03, 2.44, 44.25], [-4.03, 2.44, 42.16], [-3.06, 4.24, 42.16], [-5.96, 3.34, 40.06], [-4.03, 2.44, 40.06], [-4.03, 2.44, 37.96], [-4.99, 0.64, 37.96], [-5.96, 3.34, 35.87], [-4.02, 2.45, 35.86], [-4.03, 2.45, 33.78], [-5.95, 3.35, 33.79], [-5.95, 3.38, 31.78], [-4.09, 2.41, 31.73], [-5.0, 0.64, 48.45], [-3.07, 8.74, 48.47], [-3.07, 8.74, 46.36], [-5.0, 0.64, 46.34], [-1.14, 7.84, 44.26], [-3.07, 8.74, 44.25], [-3.06, 8.74, 42.16], [-2.1, 1.54, 42.16], [-4.99, 0.64, 40.06], [-3.06, 8.74, 40.06], [-3.06, 8.74, 37.96], [-4.03, 6.94, 37.96], [-4.99, 0.64, 35.86], [-3.06, 8.73, 35.86], [-3.03, 8.69, 33.76], [-5.0, 0.64, 33.79], [-4.95, 0.58, 31.75], [-3.07, 8.73, 31.68]], "largest_force_eV_per_A": 0.044}, "notes_on_the_results": {"warnings": ["Ca₂Ge's bare levels, and so the dipole, are those of its partly filled plane, and may be far from a real surface's. So may the line-up, where the crystals hardly bond."]}, "run_times": ["structure search with the learned potential PET-MAD and D3 (252 atoms): 359 s on 16 vCPUs (AMD EPYC).", "r²SCAN+rVV10 potentials and edges of a bulk crystal in our DFT code, 2 runs (2 to 12 atoms): 6 s each on 16 vCPUs (AMD EPYC, Intel Xeon).", "HSE06 band edges of a bulk crystal in our DFT code, 2 runs (2 to 12 atoms): 4 to 10 s each on 16 vCPUs (AMD EPYC).", "r²SCAN+rVV10 relaxation of a slab in our DFT code, 3 runs (72 to 252 atoms): 86 to 855 s each on 16 vCPUs (AMD EPYC).", "r²SCAN+rVV10 single point of a slab in our DFT code, 3 runs (72 to 252 atoms): 61 to 687 s each on 16 vCPUs (AMD EPYC, Intel Xeon)."]}